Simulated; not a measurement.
{"material": "P6₃/mmc Ti₂GaN(10-10) on F-43m TiPtSn(110)", "family": "metals on semiconductors and insulators", "design": {"substrate": "TiPtSn", "film": "Ti2GaN", "fit": 1}, "method": "One abrupt interface between two stoichiometric slabs in vacuum, at 0 K, with the film strained to the substrate. Indices are on the axes of each space group's standard setting. Each crystal was relaxed beforehand in r²SCAN+rVV10 in VASP. The learned potential PET-MAD ranked its faces and endings, and with D3 chose the arrangement, and but for magnetic metals and some other magnets set the film's thinning and inner displacements and each slab's far face, which DFT holds as they are. r²SCAN+rVV10 in our DFT code (PAW, 480 eV, dipole correction) relaxed up to 6 Å on each side of the interface, and the same atoms of each slab alone, for up to three pairs of endings. The values are those of the pair with the highest work of separation less the cost of its two cuts, which is the potential's less what the bare slabs gain in DFT. Band edges are those of the unstrained bulk crystals in HSE06, plus any spin–orbit shift from r²SCAN in VASP, lined up by the atoms' potentials in each slab's middle, and followed to the interface along any field there.", "check_against_measurements": {"summary": "The barriers were compared with published measurements on 249 pairs, whatever face was measured and with a pair's two barriers related by its measured gap, and were 0.45 eV off for electrons and 0.53 for holes (root mean square), with the largest misses on wide gaps. Their differences between two substrates under one metal beat predicting none, though for electrons only narrowly without the gaps of over 5 eV, but those between two metals on one substrate didn't: they were 0.44 eV off against 0.38, though 70% of those measured at 0.2 eV or more had the right sign. The works were compared with those of 62 pairs, mostly from liquid drops on ceramics or glass and then raised by 28% (the median by which the solid metals' calculated surface energies exceed their liquids' measured surface tensions), and were 0.76 J/m² too high on average, most of all on nitrides, SiC and diamond, and their differences were worse than predicting none (1.04 against 0.54 J/m²). The dipole is unchecked. Where two metals' barriers were calculated to differ by 0.65 eV or more, the measured difference was typically a third of that, so a ranking of metals is the calculation's, and may not hold in real contacts. The 25 electron barriers that were calculated at 0.6 eV or less, with 1.5 eV or more for holes, were 0.5 eV too low on average. About a fifth of the library was added after this comparison: most of its magnets, ordered alloys and semimetals, every crystal of over 24 atoms, and those with Pr, Nd or a noble gas. Eleven electron barriers with those metals, seven of them Cr's, were then 0.77 eV off, or 0.43 without Cr on BN, which was 2.2 eV too low. Three more were stopped unfinished.", "properties": {"electron barrier": {"bar": "missed, with an error in a change of substrate of 0.63 eV, against a bar of 0.40 and 1.31 for predicting no change", "least_change_taken_as_resolved": "0.65 eV"}, "hole barrier": {"bar": "missed, with an error in a change of substrate of 0.80 eV, against a bar of 0.40 and 1.71 for predicting no change", "least_change_taken_as_resolved": "0.8 eV"}}, "failed": {"a barrier's change between two metals on one substrate": "an error of 0.44 eV, against a bar of 0.40 and 0.38 for predicting no change", "work of separation": "an error in a change of 1.04 J/m², against a bar of 0.45 and 0.54 for predicting no change"}}, "known_limit": "Against measurements of liquid metals on crystals with a gap, this method's works of separation did worse than predicting no change. They are those of ideal, clean faces, and can be many times the measured ones, above all on diamond, SiC and nitrides. Our DFT code often warns that a k-mesh, which is shifted off Γ, lacks the crystal's symmetry. For 107 bulk crystals with that warning, the HSE06 gaps were within 0.1 eV of VASP's. Its effect on the slabs is untested.", "warnings": ["Nothing tests how far the two crystals would react in time, or whether this interface could be grown. Other faces, endings or oxygen contents can give very different values."], "caution": "Some of these results are doubtful; see the notes after them.", "substrate": {"formula": "TiPtSn", "space_group": "F-43m", "lattice_lengths_A": [6.178, 6.178, 6.178], "face": "(110)", "cells_in_the_ending": 1, "outer_planes_before_relaxing": "TiPtSn, TiPtSn at 2.2 Å", "on_the_relaxed_bare_face": "each element's outermost atom lies at a depth of 0.0 Å for Sn, 0.4 Å for Ti and 0.4 Å for Pt", "hse06_gap_eV": 1.21, "r2scan_rvv10_gap_without_spin_orbit_coupling_eV": 0.99, "spin_orbit_coupling_included": true, "bare_ionisation_energy_eV": 4.86, "bare_electron_affinity_eV": 3.65}, "film": {"formula": "Ti2GaN", "space_group": "P6_3/mmc", "lattice_lengths_A": [2.993, 2.993, 13.243], "face": "(10-10)", "cells_in_the_ending": 1, "outer_planes_before_relaxing": "Ga, Ti₂ at 0.9 Å, N₂ at 1.7 Å, Ti₂Ga at 2.6 Å", "on_the_relaxed_bare_face": "each element's outermost atom lies at a depth of 0.0 Å for Ga, 0.8 Å for Ti and 1.4 Å for N", "note": "The lattice lengths are the unstrained crystal's, and the bare levels the strained film's.", "bare_work_function_eV": 3.99}, "fit": "2 cells of Ti₂GaN(10-10) on 3 of TiPtSn(110), with [1-210] along [001], in 81.0 Å² and 179 atoms; the film is strained by +3.2% and −1.0% in the plane and −0.1% along its normal", "values": {"electron_barrier_eV": 0.79, "hole_barrier_eV": 0.42, "work_of_separation_J_per_m2": 1.97, "shortest_distance_across_A": 2.53, "interface_dipole_eV": -0.45}, "standard_errors": {}, "definitions": {"electron_barrier_eV": "The substrate's conduction edge less the Fermi level.", "hole_barrier_eV": "The Fermi level less the substrate's valence edge.", "work_of_separation_J_per_m2": "The energy to part the interface into two relaxed slabs, with the film still strained.", "shortest_distance_across_A": "The shortest distance between an atom of the substrate and one of the film.", "interface_dipole_eV": "How far joining raises the film's levels against the substrate's, from where a common vacuum level puts them."}, "search": ["the learned potential PET-MAD, with D3's dispersion, relaxed 32 placings, and has a work of separation of 2.13 J/m² for this one", "TiPtSn ends, before relaxing and in one cell of its face, in TiPtSn, TiPtSn at 2.2 Å", "Ti₂GaN ends, before relaxing and in one cell of its face, in Ga, Ti₂ at 0.9 Å, N₂ at 1.7 Å, Ti₂Ga at 2.6 Å"], "other_endings": [], "bonding": "shortest distance across 2.53 Å (Ga–Pt, the film's atom first); contacts within 1.17 times their covalent radii and 0.7 Å of both atoms' shortest: Ga–Pt 2.5 per nm² at 2.53–2.63 Å, Ti–Sn 4.9 per nm² at 2.85 Å, Ga–Ti 2.5 per nm² at 2.86 Å, Ti–Ti 4.9 per nm² at 2.90–3.02 Å, Ga–Sn 2.5 per nm² at 3.00 Å, Ti–Pt 2.5 per nm² at 3.12–3.13 Å", "structure": {"cell_A": [[0.0, 6.178, 0.0], [-13.107, 0.0, 0.0], [0.0, 0.0, 50.4]], "symbols": "Ti Pt Sn Ti Pt Sn Ti Pt Sn Ti Pt Sn Ti Pt Sn Ti Pt Sn Ti Pt Sn Ti Pt Sn Ti Pt Sn Ti Pt Sn Ti Pt Sn Ti Pt Sn Ti Pt Sn Ti Pt Sn Ti Pt Sn Ti Pt Sn Ti Pt Sn Ti Pt Sn Ti Pt Sn Ti Pt Sn Ti Pt Sn Ti Pt Sn Ti Pt Sn Ti Pt Sn Ti Pt Sn Ti Pt Sn Ti Pt Sn Ti Pt Sn Ti Pt Sn Ti Pt Sn Ti Pt Sn Ti Pt Sn Ti Pt Sn Ga Ti Ti N N Ti Ti Ga Ti Ti Ga N N Ti Ti Ga Ti Ti Ga N N Ti Ti Ga Ti Ti Ga N N Ti Ti Ga Ti Ti Ga N N Ti Ti Ga Ga Ti Ti N N Ti Ti Ga Ti Ti Ga N N Ti Ti Ga Ti Ti Ga N N Ti Ti Ga Ti Ti Ga N N Ti Ti Ga Ti Ti Ga N N Ti Ti Ga", "substrate_atoms": 99, "positions_from_the_learned_potential_A": [[-4.37, 6.03, 7.1], [-6.55, 4.55, 7.1], [-8.73, 2.91, 6.74], [-6.55, 3.08, 9.09], [-8.74, 1.53, 9.14], [-6.55, 0.02, 9.17], [-8.74, 6.18, 11.33], [-6.56, 4.63, 11.31], [-4.37, 3.09, 11.31], [-6.55, 3.09, 13.49], [-4.37, 1.54, 13.49], [-6.55, 0.0, 13.49], [-8.74, 6.18, 15.67], [-6.55, 4.63, 15.67], [-8.74, 3.09, 15.67], [-6.55, 3.09, 17.86], [-8.74, 1.54, 17.86], [-6.55, 0.0, 17.86], [-8.74, 0.0, 20.04], [-6.55, 4.63, 20.04], [-8.74, 3.09, 20.04], [-6.55, 3.09, 22.22], [-8.74, 1.54, 22.22], [-6.55, 0.0, 22.22], [-8.76, 6.18, 24.37], [-6.56, 4.6, 24.36], [-8.79, 3.12, 24.37], [-6.55, 3.06, 26.48], [-8.77, 1.51, 26.46], [-6.56, 0.0, 26.46], [-8.72, 6.07, 28.54], [-6.55, 4.53, 28.57], [-8.8, 2.92, 28.68], [-13.1, 6.03, 7.1], [-2.18, 4.55, 7.1], [-4.36, 2.91, 6.74], [-2.18, 3.08, 9.09], [-4.37, 1.53, 9.14], [-2.18, 0.02, 9.17], [-4.37, 6.18, 11.33], [-2.19, 4.63, 11.31], [-0.0, 3.09, 11.31], [-2.18, 3.09, 13.49], [-0.0, 1.54, 13.49], [-2.18, 0.0, 13.49], [-4.37, 6.18, 15.67], [-2.18, 4.63, 15.67], [-4.37, 3.09, 15.67], [-2.18, 3.09, 17.86], [-4.37, 1.54, 17.86], [-2.18, 0.0, 17.86], [-4.37, 0.0, 20.04], [-2.18, 4.63, 20.04], [-4.37, 3.09, 20.04], [-2.18, 3.09, 22.22], [-4.37, 1.54, 22.22], [-2.18, 0.0, 22.22], [-4.34, 0.0, 24.37], [-2.15, 4.65, 24.43], [-4.32, 3.12, 24.37], [-2.12, 3.15, 26.68], [-4.35, 1.51, 26.46], [-2.12, 0.04, 26.6], [-4.39, 6.07, 28.54], [-2.16, 4.68, 28.78], [-4.31, 2.92, 28.68], [-8.73, 6.03, 7.1], [-10.92, 4.55, 7.1], [-13.1, 2.91, 6.74], [-10.92, 3.08, 9.09], [-0.0, 1.53, 9.14], [-10.92, 0.02, 9.17], [-13.11, 6.18, 11.33], [-10.92, 4.63, 11.31], [-8.74, 3.09, 11.31], [-10.92, 3.09, 13.49], [-8.74, 1.54, 13.49], [-10.92, 0.0, 13.49], [0.0, 6.18, 15.67], [-10.92, 4.63, 15.67], [0.0, 3.09, 15.67], [-10.92, 3.09, 17.86], [0.0, 1.54, 17.86], [-10.92, 0.0, 17.86], [0.0, 0.0, 20.04], [-10.92, 4.63, 20.04], [0.0, 3.09, 20.04], [-10.92, 3.09, 22.22], [0.0, 1.54, 22.22], [-10.92, 0.0, 22.22], [-0.0, 0.02, 24.42], [-10.97, 4.65, 24.43], [-0.0, 3.06, 24.45], [-10.99, 3.15, 26.68], [-0.0, 1.61, 26.73], [-10.99, 0.04, 26.6], [-13.11, 6.14, 28.87], [-10.95, 4.68, 28.78], [-0.0, 2.97, 29.25], [-0.01, 3.0, 43.66], [-2.12, 1.46, 42.82], [-10.99, 1.46, 42.82], [-9.81, 3.0, 42.21], [-3.3, 3.0, 42.21], [-4.38, 1.45, 41.29], [-8.73, 1.45, 41.3], [-0.0, 1.44, 41.18], [-2.16, 6.09, 40.4], [-10.95, 6.08, 40.4], [-6.56, 6.1, 40.57], [-9.8, 1.45, 39.55], [-3.32, 1.45, 39.55], [-4.43, 3.0, 38.69], [-8.69, 3.0, 38.7], [-0.01, 3.0, 38.73], [-2.15, 1.47, 37.86], [-10.97, 1.44, 37.86], [-6.56, 1.46, 37.87], [-9.84, 3.0, 37.0], [-3.28, 3.0, 36.99], [-4.42, 1.45, 36.13], [-8.7, 1.46, 36.13], [-0.01, 1.47, 36.05], [-2.13, 6.09, 35.29], [-10.99, 6.08, 35.29], [-6.56, 6.06, 35.29], [-9.87, 1.46, 34.42], [-3.25, 1.46, 34.42], [-4.41, 3.01, 33.56], [-8.71, 3.0, 33.56], [-0.01, 3.04, 33.49], [-2.13, 1.46, 32.7], [-10.99, 1.46, 32.7], [-6.56, 1.38, 32.85], [-9.9, 6.09, 31.87], [-3.21, 6.09, 31.87], [-4.3, 1.43, 31.1], [-8.82, 1.43, 31.1], [-6.56, 0.16, 30.33], [-0.01, 6.09, 43.66], [-2.12, 4.54, 42.82], [-10.99, 4.55, 42.82], [-9.81, 6.09, 42.21], [-3.3, 6.09, 42.21], [-4.38, 4.54, 41.29], [-8.73, 4.54, 41.3], [-0.0, 4.53, 41.18], [-2.16, 3.0, 40.4], [-10.95, 2.99, 40.4], [-6.56, 3.01, 40.57], [-9.8, 4.54, 39.55], [-3.32, 4.54, 39.55], [-4.43, 6.09, 38.69], [-8.69, 6.09, 38.7], [-0.01, 6.09, 38.73], [-2.15, 4.56, 37.86], [-10.97, 4.53, 37.86], [-6.56, 4.54, 37.87], [-9.84, 6.09, 37.0], [-3.28, 6.09, 36.99], [-4.41, 4.54, 36.13], [-8.71, 4.54, 36.13], [-0.01, 4.53, 36.06], [-2.15, 3.0, 35.29], [-10.97, 3.0, 35.29], [-6.56, 3.03, 35.27], [-9.88, 4.54, 34.41], [-3.24, 4.54, 34.41], [-4.38, 6.08, 33.6], [-8.74, 6.08, 33.6], [-0.01, 6.06, 33.44], [-2.15, 4.54, 32.65], [-10.97, 4.54, 32.65], [-6.56, 4.66, 32.71], [-9.91, 2.99, 31.86], [-3.21, 2.99, 31.86], [-4.29, 4.56, 30.99], [-8.82, 4.56, 30.99], [-6.56, 2.94, 30.67]], "relaxed_positions_A": [[-4.37, 6.03, 7.1], [-6.55, 4.55, 7.1], [-8.73, 2.91, 6.74], [-6.55, 3.08, 9.09], [-8.74, 1.53, 9.14], [-6.55, 0.02, 9.17], [-8.74, 6.18, 11.33], [-6.56, 4.63, 11.31], [-4.37, 3.09, 11.31], [-6.55, 3.09, 13.49], [-4.37, 1.54, 13.49], [-6.55, 0.0, 13.49], [-8.74, 6.18, 15.67], [-6.55, 4.63, 15.67], [-8.74, 3.09, 15.67], [-6.55, 3.09, 17.86], [-8.74, 1.54, 17.86], [-6.55, 0.0, 17.86], [-8.74, 0.0, 20.04], [-6.55, 4.63, 20.04], [-8.74, 3.09, 20.04], [-6.55, 3.09, 22.22], [-8.74, 1.54, 22.22], [-6.55, 0.0, 22.22], [-8.75, 6.17, 24.39], [-6.55, 4.61, 24.38], [-8.77, 3.11, 24.39], [-6.55, 3.06, 26.52], [-8.74, 1.52, 26.51], [-6.55, -0.01, 26.52], [-8.71, 6.04, 28.6], [-6.55, 4.53, 28.66], [-8.81, 2.88, 28.77], [-13.1, 6.03, 7.1], [-2.18, 4.55, 7.1], [-4.36, 2.91, 6.74], [-2.18, 3.08, 9.09], [-4.37, 1.53, 9.14], [-2.18, 0.02, 9.17], [-4.37, 6.18, 11.33], [-2.19, 4.63, 11.31], [0.0, 3.09, 11.31], [-2.18, 3.09, 13.49], [0.0, 1.54, 13.49], [-2.18, 0.0, 13.49], [-4.37, 6.18, 15.67], [-2.18, 4.63, 15.67], [-4.37, 3.09, 15.67], [-2.18, 3.09, 17.86], [-4.37, 1.54, 17.86], [-2.18, 0.0, 17.86], [-4.37, 0.0, 20.04], [-2.18, 4.63, 20.04], [-4.37, 3.09, 20.04], [-2.18, 3.09, 22.22], [-4.37, 1.54, 22.22], [-2.18, 0.0, 22.22], [-4.36, -0.01, 24.39], [-2.16, 4.65, 24.42], [-4.34, 3.11, 24.39], [-2.12, 3.13, 26.67], [-4.37, 1.52, 26.51], [-2.16, 0.04, 26.58], [-4.4, 6.04, 28.6], [-2.19, 4.68, 28.75], [-4.3, 2.88, 28.77], [-8.73, 6.03, 7.1], [-10.92, 4.55, 7.1], [-13.1, 2.91, 6.74], [-10.92, 3.08, 9.09], [-0.0, 1.53, 9.14], [-10.92, 0.02, 9.17], [-13.11, 6.18, 11.33], [-10.92, 4.63, 11.31], [-8.74, 3.09, 11.31], [-10.92, 3.09, 13.49], [-8.74, 1.54, 13.49], [-10.92, 0.0, 13.49], [0.0, 6.18, 15.67], [-10.92, 4.63, 15.67], [0.0, 3.09, 15.67], [-10.92, 3.09, 17.86], [0.0, 1.54, 17.86], [-10.92, 0.0, 17.86], [0.0, 0.0, 20.04], [-10.92, 4.63, 20.04], [0.0, 3.09, 20.04], [-10.92, 3.09, 22.22], [0.0, 1.54, 22.22], [-10.92, 0.0, 22.22], [-0.0, 0.01, 24.43], [-10.95, 4.65, 24.42], [-0.0, 3.08, 24.43], [-10.99, 3.13, 26.67], [-0.0, 1.58, 26.66], [-10.95, 0.04, 26.58], [-13.11, 6.1, 28.76], [-10.92, 4.68, 28.75], [-0.0, 2.92, 29.17], [-0.01, 2.98, 43.79], [-2.12, 1.43, 42.95], [-10.99, 1.43, 42.95], [-9.81, 2.98, 42.34], [-3.3, 2.98, 42.34], [-4.38, 1.43, 41.42], [-8.73, 1.43, 41.42], [-0.0, 1.42, 41.31], [-2.16, 6.06, 40.53], [-10.95, 6.06, 40.53], [-6.56, 6.07, 40.7], [-9.8, 1.43, 39.68], [-3.32, 1.43, 39.68], [-4.43, 2.97, 38.82], [-8.68, 2.97, 38.83], [-0.0, 2.97, 38.86], [-2.15, 1.44, 37.99], [-10.97, 1.42, 37.99], [-6.56, 1.43, 38.0], [-9.83, 2.98, 37.12], [-3.28, 2.97, 37.12], [-4.42, 1.43, 36.25], [-8.69, 1.43, 36.25], [-0.0, 1.43, 36.2], [-2.14, 6.06, 35.42], [-10.97, 6.06, 35.42], [-6.56, 6.05, 35.44], [-9.85, 1.43, 34.53], [-3.26, 1.43, 34.53], [-4.42, 2.98, 33.67], [-8.7, 2.98, 33.67], [-0.0, 3.0, 33.69], [-2.11, 1.43, 32.85], [-11.01, 1.43, 32.85], [-6.56, 1.36, 32.96], [-9.94, 6.06, 31.99], [-3.18, 6.06, 31.99], [-4.26, 1.39, 31.2], [-8.85, 1.39, 31.2], [-6.56, 0.13, 30.46], [-0.01, 6.06, 43.79], [-2.12, 4.52, 42.95], [-10.99, 4.52, 42.95], [-9.81, 6.07, 42.34], [-3.3, 6.07, 42.34], [-4.38, 4.52, 41.42], [-8.73, 4.52, 41.42], [-0.0, 4.51, 41.31], [-2.16, 2.98, 40.53], [-10.95, 2.97, 40.53], [-6.56, 2.98, 40.7], [-9.8, 4.52, 39.68], [-3.32, 4.52, 39.68], [-4.43, 6.06, 38.82], [-8.68, 6.06, 38.83], [-0.0, 6.06, 38.86], [-2.15, 4.53, 37.99], [-10.97, 4.5, 37.99], [-6.56, 4.52, 38.0], [-9.83, 6.07, 37.12], [-3.28, 6.06, 37.12], [-4.41, 4.51, 36.25], [-8.7, 4.52, 36.26], [-0.0, 4.51, 36.21], [-2.15, 2.98, 35.42], [-10.97, 2.97, 35.42], [-6.56, 3.0, 35.41], [-9.86, 4.51, 34.53], [-3.26, 4.51, 34.53], [-4.39, 6.06, 33.71], [-8.73, 6.06, 33.71], [-0.0, 6.04, 33.66], [-2.14, 4.51, 32.81], [-10.98, 4.51, 32.81], [-6.56, 4.61, 32.84], [-9.95, 2.97, 31.96], [-3.16, 2.97, 31.96], [-4.26, 4.55, 31.09], [-8.86, 4.55, 31.09], [-6.56, 2.93, 30.75]], "largest_force_eV_per_A": 0.027}, "notes_on_the_results": {"warnings": ["Alone, the slab of TiPtSn has states deep in its gap, as a face that isn't fully reconstructed does. Its bare levels, the dipole and the work may therefore be far from a real surface's, and so may the line-up where the crystals hardly bond."]}, "run_times": ["structure search with the learned potential PET-MAD and D3 (179 atoms): 153 s on 16 vCPUs (Intel Xeon).", "r²SCAN+rVV10 potentials and edges of a bulk crystal in our DFT code (3 atoms): 5 s on 16 vCPUs (AMD EPYC).", "HSE06 band edges of a bulk crystal in our DFT code (3 atoms): 8 s on 16 vCPUs (AMD EPYC).", "r²SCAN+rVV10 relaxation of a slab in our DFT code, 3 runs (80 to 179 atoms): 111 to 1,528 s each on 16 vCPUs (AMD EPYC).", "r²SCAN+rVV10 single point of a slab in our DFT code (179 atoms): 754 s on 60 vCPUs (Intel Xeon).", "r²SCAN+rVV10 single point of a slab in our DFT code, 2 runs (80 to 99 atoms): 130 to 203 s each on 16 vCPUs (AMD EPYC)."]}